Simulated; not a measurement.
{"series": "Local modes of B_C–O_C(+1) across hosts", "what_changes": "the host", "about": "These values are gathered from the members' own records, and the series may have further members that aren't given here. A pair of members is compared in the methods that have both. The methods disagree on it if two put it in opposite orders, each by more than any stated margin, and it's otherwise too close to tell if one is within that margin. Signs are counted likewise. A percentage is null where the mean size is within the margin. Agreement between methods doesn't show that they're right.", "quantities": [{"quantity": "the harmonic wavenumber of the highest local vibrational mode of the defect's light atoms and their neighbours, in cm⁻¹", "methods_and_checks": ["Plane-wave PAW DFT in VASP, by finite displacements, in cells of 64 to 224 sites. Each method relaxes the defect itself, on one fixed lattice. A mode counts as local only outside the host's phonon bands, so a defect with none may still vibrate faster than one whose mode lies in a gap between them. Another method's value is for the mode that is highest in r²SCAN, though it may not be that method's own highest. It's r²SCAN's value times their ratio, which may be from a smaller cell or fewer k-points. A small v is a vacancy. For modes of heavier atoms, r²SCAN passed a check against 45 measured lines in semiconductors, with none in an oxide. It found no mode for one. Its harmonic values of the rest were 2.0% off on average and 9% at worst, and its changes between defects in one host were 8% off, with the right sign in 269 of the 270 that were over 3%. HSE06 was about 2% off, and PBEsol and RPBE 3 to 4% too low."], "members": [{"member": "3C-SiC", "note": "In r²SCAN it lies 1% above the host's phonon bands, but so near them that the longest longitudinal optical waves, which the cell lacks, may reach it. The light atom with the largest share is B (62%), which is nearest to Si at 1.85 Å and Si at 1.91 Å.", "r²SCAN": 975.0, "HSE06": 979.0, "PBEsol": 948.0, "RPBE": 957.0}, {"member": "4H-SiC", "note": "In r²SCAN it lies 3% above the host's phonon bands, but so near them that the longest longitudinal optical waves, which the cell lacks, may reach it. The light atom with the largest share is B (66%), which is nearest to Si at 1.85 Å and Si at 1.91 Å.", "r²SCAN": 983.0, "HSE06": 986.0, "PBEsol": 959.0, "RPBE": 967.0}], "agreement": {"margin": 10.0, "all methods": {"on_each_member's_sign": {"agree": 2, "disagree": 0}, "on_each_pair's_order": {"agree": 0, "disagree": 0, "too_close_to_tell": 1}}, "HSE06 against r²SCAN": {"on_each_member's_sign": {"agree": 2, "disagree": 0}, "on_each_pair's_order": {"agree": 0, "disagree": 0, "too_close_to_tell": 1}, "mean_difference": 3.5, "mean_absolute_difference_as_percent_of_the_mean_size": 0.4, "mean_absolute_difference_in_changes_between_members_as_percent_of_their_mean_size": null}, "PBEsol against r²SCAN": {"on_each_member's_sign": {"agree": 2, "disagree": 0}, "on_each_pair's_order": {"agree": 0, "disagree": 0, "too_close_to_tell": 1}, "mean_difference": -25.5, "mean_absolute_difference_as_percent_of_the_mean_size": 2.6, "mean_absolute_difference_in_changes_between_members_as_percent_of_their_mean_size": null}, "RPBE against r²SCAN": {"on_each_member's_sign": {"agree": 2, "disagree": 0}, "on_each_pair's_order": {"agree": 0, "disagree": 0, "too_close_to_tell": 1}, "mean_difference": -17.0, "mean_absolute_difference_as_percent_of_the_mean_size": 1.7, "mean_absolute_difference_in_changes_between_members_as_percent_of_their_mean_size": null}}}]}